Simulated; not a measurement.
{"formula": "CaRhGe2", "space_group": "Cmcm", "property": "Bader charges", "method": {"name": "r²SCAN, with Bader's analysis of the density", "program": "our DFT code", "known_error": "In our tests on over 100 crystals, our DFT code's and VASP's mean charges of an element differed by 0.01 e in the median, and by about 0.3 e at most, in perchlorates, where our DFT code's match a calculation with all the electrons."}, "notes": ["A Bader charge is not an oxidation state: in a salt it's usually smaller, and in an alloy it also counts how the atoms share the space.", "Our own script averages the atoms' charges, and gives any maximum of the density on a bond between two like atoms of a non-metal or metalloid to those atoms.", "Electrons between the atoms, as in an electride, count as an atom's unless the density has a maximum there."], "structure": {"cell": {"a": 4.137, "b": 10.692, "c": 6.815}, "sites": [["Ca", "4c", 0, 0.0672, 0.25], ["Rh", "4c", 0, 0.7912, 0.25], ["Ge", "8f", 0, 0.3492, 0.0515]], "relaxed_in": "r²SCAN", "starting_structure": "a guess, made by putting other elements into another crystal's structure, and relaxing or resizing it with learned potentials"}, "values": {"mean_charges_e": {"Ca": 1.38, "Rh": -0.94, "Ge": -0.22}, "mean_basin_volumes_Å3": {"Ca": 13.5, "Rh": 20.5, "Ge": 20.7}}, "ground_state": {"method": "r²SCAN", "program": "our DFT code", "energy_above_hull_meV_per_atom": 88, "magnetic_order": "none"}, "run_times": {"this_property": ["Our DFT code, r²SCAN single point with Bader charges (8 atoms, 576 k-points): 29 s on 4 vCPUs (AMD EPYC)."]}}